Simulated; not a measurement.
{"reaction": "Rh(EtCp)(CO)2 + Br → Rh(cyclo[C(CHCH3)CHCHCHCH])(CO)2 + HBr", "what": "Abstraction in the gas: Br takes H from C.", "abbreviations": {"EtCp": "ethylcyclopentadienyl, C7H9"}, "about": "One reaction of two uncharged molecules in the gas. The first is a precursor for atomic layer or chemical vapour deposition, a fragment of one or the product of its earlier exchanges, and the other a co-reactant, etchant, by-product or radical that it may meet. Such reactions run where doses overlap, and are only analogues of those on a surface. The reaction was listed by rule, so the same pair may react faster in another way, and its molecules may never have been made. Each is taken as a monomer, though some, such as BH3 and many of Al's, dimerise. Formulas show which atoms are joined, and no multiple bonds.", "method": {"program": "PySCF 2.15.1, in Gaussian basis sets with density fitting. Elements beyond Kr have scalar-relativistic core potentials, and lighter ones no relativity.", "search": "The learned potential OrbMol-v2 searched each molecule's shapes, conformers and spins. It sought the path from random guesses with the bonds half made, and by drawing the free molecules together, and followed each saddle down on both sides. Isomers of one complex are taken to interconvert freely.", "structures": "The lowest few forms of each molecule and the lowest path's saddles were relaxed in ωB97X-D3(BJ), in def2-TZVP with def2-SVP on C and H. So were that path's intermediates, and the reactants' complex and the deepest one where the potential binds them by over 34 kJ/mol, in one whole spin. That functional also gave the harmonic vibrations (by finite differences), the dipoles, the Mayer bond orders and the Hirshfeld charges, whose free atoms are spherical, spin-restricted Hartree–Fock ones.", "energies": "Single points on those structures in def2-TZVPD, with no counterpoise correction. ωB97M-V is the main method, and each molecule has the spin that is lowest in it. Open shells are unrestricted, and so is a singlet saddle, pair's complex or molecule with a partly filled d shell, where ωB97X-D3(BJ) finds that lower. Those states were tested for stability only in that functional, from which the others start. The d⁰ molecules of Cr, Ru and Os were tested too, unless a doubt says otherwise, but are taken as open shells only where all four functionals prefer that by 8 kJ/mol or more, since exact exchange favours it. Other singlet molecules are restricted and untested. r²SCAN has no exact exchange, and usually puts barriers too low. Spin–orbit coupling is left out, but for the levels of free O, OH and halogen atoms, which are from separate first-order PBE0 runs in our DFT code.", "thermal_terms": "Ideal gases at 1 bar, of rigid rotors with unscaled harmonic vibrations, each in one conformer. The entropy of modes under about 100 cm⁻¹ is damped by Grimme's formula. All the methods share these terms.", "rates": "Transition-state theory from the free reactants over each saddle, with Eckart's tunnelling. That is in series with their meeting, as hard spheres 5 Å across, and with the products' parting, by detailed balance with such a meeting (or for a single product, with its falling apart at kT/h). They're forward rates, in the limit of high pressure, with any complex in a steady state. An error of 10 kJ/mol changes one eightfold at 300 °C. The shared entropies' error can be tenfold too, and isn't in the spread."}, "known_errors": ["Against measurements on small molecules, ωB97M-V missed three of our five marks. Its reaction enthalpies are off by 7 kJ/mol on average (8%) in 27 cases with no transition metal, which passed, and by 20 (24%) in 14 with one, which missed. Its 16 rates of abstraction are off threefold on average, which passed. Its 12 other rates are off twentyfold, and their changes between like cases by 106%, which missed. The worst are its only two of transition metals: Ti(NMe2)4 with NH3 is ten million times too slow, for no known reason, and Fe(CO)4 with H2, which changes spin, 20,000 times too fast. Its 20 activation energies are off by 7 kJ/mol (42%), which missed. In that order CCSD(T), which lacks that Ti case, is off by 6%, 16%, elevenfold, eightfold and 21%. Four more cases have no calculated rate. Nearly all the rates are of silanes and germanes, and none is of Mo, W, Ru, Rh or Ir, nor of an exchange between centres, a silylation, an addition to an oxo or a transfer of O.", "In 47 random cases with a rate, most of them small, a separate search from other random starts gave one over ten times higher in 1 (2%), by 300,000 times, and over ten times lower in 2.", "DFT refines only the potential's lowest saddle for a stage, unless that fails. "], "molecules": {"Rh(EtCp)(CO)2": {"spin": "singlet", "reacting_bonds": ["C–H 1.10 Å, order 0.94"], "charges_e": ["Rh +0.21", "C -0.07"], "dipole_D": 2.66, "symmetry_number": 1}, "Br": {"spin": "doublet", "dipole_D": 0.0, "symmetry_number": 1}, "Rh(cyclo[C(CHCH3)CHCHCHCH])(CO)2": {"spin": "doublet", "charges_e": ["Rh +0.21"], "dipole_D": 2.26, "symmetry_number": 1}, "HBr": {"spin": "singlet", "reacting_bonds": ["Br–H 1.42 Å, order 0.99"], "charges_e": ["Br -0.10"], "dipole_D": 0.95, "symmetry_number": 1}}, "reaction_enthalpy_at_298_K_kJ_mol": {"ωB97M-V": 11.3, "PW6B95-D3(BJ)": -4.9, "PBE0-D3(BJ)": -7.4, "r²SCAN-D4": -23.3, "range": "34.6 kJ/mol, 295% of their mean size", "signs": "differ"}, "of_which_zero_point_kJ_mol": -21.8, "reaction_entropy_at_298_K_J_mol_K": 33.7, "ωB97M-V_reaction_free_energy_at_1_bar_kJ_mol": {"100 °C": -1.2, "200 °C": -4.6, "300 °C": -8.1, "400 °C": -11.6}, "paths": [{"whole_spin": "doublet", "tries": 208, "path": "The lowest found. A lower one may exist.", "stages": [{"saddle_between": "the reactants' complex and the products' complex, by descents on the potential, whose saddle is like this one", "imaginary_mode_cm-1": "921i", "enthalpy_over_the_free_reactants_at_298_K_kJ_mol": {"ωB97M-V": 1.0, "PW6B95-D3(BJ)": -22.2, "PBE0-D3(BJ)": -32.9, "r²SCAN-D4": -49.5, "range": "50.5 kJ/mol, 191% of their mean size", "signs": "too near zero to tell"}, "of_which_zero_point_kJ_mol": -19.6, "entropy_at_298_K_J_mol_K": -117.5, "parting": ["C–H 1.42 Å, order 0.41"], "forming": ["Br–H 1.62 Å, order 0.60"], "charge_on_the_first_reactants_atoms_e": 0.24, "spin_on_them": 0.72, "structure_Å": "Rh 0.00 0.00 0.00; C -3.18 -2.21 1.99; H -4.01 -2.82 1.59; H -3.48 -1.15 1.91; H -3.06 -2.46 3.05; C -1.91 -2.48 1.22; H -1.69 -3.53 1.01; H -2.31 -2.17 -0.11; C -0.74 -1.66 1.46; C -0.68 -0.37 2.09; H -1.52 0.15 2.54; C 0.69 0.05 2.17; H 1.05 0.96 2.66; C 1.47 -0.90 1.48; H 2.55 -0.87 1.35; C 0.59 -1.92 0.98; H 0.90 -2.80 0.43; C 0.54 -0.26 -1.78; O 0.88 -0.44 -2.85; C -0.93 1.56 -0.48; O -1.51 2.50 -0.75; Br -2.90 -1.86 -1.59"}], "lowest_complexes_found": [{"what": "the reactants' complex", "enthalpy_over_the_free_reactants_at_298_K_kJ_mol": {"ωB97M-V": -110.3, "PW6B95-D3(BJ)": -114.7, "PBE0-D3(BJ)": -113.6, "r²SCAN-D4": -118.4, "range": "8.1 kJ/mol, 7% of their mean size", "signs": "agree"}, "entropy_at_298_K_J_mol_K": -121.3, "parting": ["C–H 1.10 Å, order 0.93"], "forming": ["Br–H 3.56 Å, order 0.00"], "other_bonds_between_the_two": ["Rh–Br 2.72 Å, order 0.69"], "charge_on_the_first_reactants_atoms_e": 0.42, "spin_on_them": 0.71}]}], "rates": {"°C": [100, 200, 300, 400], "log10_rate_constant_cm3_per_molecule_and_s": {"ωB97M-V": [-12.7, -12.6, -12.4, -12.3], "PW6B95-D3(BJ)": [-9.8, -10.1, -10.4, -10.5], "PBE0-D3(BJ)": [-9.6, -9.6, -9.7, -9.9], "r²SCAN-D4": [-9.5, -9.5, -9.5, -9.5], "range": [3.2, 3.1, 2.9, 2.8]}, "ωB97M-V_log10_chance_per_collision": [-3.2, -3.1, -3.0, -2.9], "ωB97M-V_limited_at_300_°C_by": "a saddle", "ωB97M-V_tunnelling_factor_at_the_highest_saddle": [1.0, 1.0, 1.0, 1.0]}, "doubts": ["Some of these results are doubtful; see the notes after them."], "notes_on_the_results": {"doubts": ["At 100 °C and 1 bar a complex's free energy in ωB97M-V is 63 kJ/mol under both the free reactants' and the products'. So once collisions have cooled it the pair can be held there, and the products may come far more slowly than this rate, which counts only free reactants."]}, "run_times": ["search over shapes, conformers and spins, with the learned potential OrbMol-v2, 3 runs (2 to 21 atoms): 14 to 160 s each on 4 vCPUs (AMD EPYC).", "ωB97X-D3(BJ) relaxations and vibrations, and single points in four functionals, in PySCF, 2 runs (20 to 21 atoms): 4,668 to 8,826 s each on 8 vCPUs (AMD EPYC).", "ωB97X-D3(BJ) relaxations and vibrations, and single points in four functionals, in PySCF, 2 runs (1 to 2 atoms): 7 to 10 s each on 4 vCPUs (AMD EPYC).", "search for a reaction's path, with the learned potential OrbMol-v2, 2 runs (22 atoms): 447 to 895 s each on 16 vCPUs (AMD EPYC, Intel Xeon).", "ωB97X-D3(BJ) saddle search and vibrations, and single points in four functionals, in PySCF (22 atoms): 3,976 s on 16 vCPUs (AMD EPYC).", "ωB97X-D3(BJ) relaxation of a complex, its vibrations, and single points in four functionals, in PySCF (22 atoms): 4,665 s on 16 vCPUs (AMD EPYC)."]}